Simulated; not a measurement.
{"material": "amorphous Si₆₂Al₃₁Y₇ oxynitride with 26% N", "family": "silicate, aluminate and oxynitride glasses", "design": {"Al": 31, "Mg": 0, "Sr": 0, "La": 0, "Y": 7, "Sc": 0, "Ta": 0, "Ti": 0, "nitrogen": 26}, "nominal_atomic_percent": {"Si": 23.83, "Al": 11.91, "Y": 2.69, "O": 45.56, "N": 16.01}, "method": "One small cell of this glass, which a learned potential quenched from the melt. r²SCAN in the DFT code relaxed the atoms without spin, in a cell whose volume the potential had set, and HSE06 was run on the result. A gap lies between a cell's highest filled and lowest empty levels at Γ, so tail and defect states count. The formation energy is from the elements' crystals and O₂ and N₂ molecules, with no correction. The quench is many orders of magnitude faster than any real melt's, and the glass has no hydrogen or pores, so a deposited film may be denser or lighter. This composition may crystallise, unmix or lose nitrogen when it is really melted.", "check_against_measurements": "None of these values has been checked against measurements.", "atoms_in_the_cell": {"Al": 10, "N": 12, "O": 36, "Si": 18, "Y": 2}, "shows_crystalline_order": false, "formation_energy_ev_per_atom": -2.495, "r2scan_gap_ev": 3.45, "hse06_gap_ev": 4.4, "relaxation": {"converged": true, "steps": 8, "energy_change_ev": -0.133, "largest_force_left_ev_per_angstrom": 0.055}, "structure_from_the_learned_potential": {"cubic_cell_side_angstrom": 9.932, "positions_angstrom": {"Al": [[7.448, 5.604, 6.236], [5.069, 0.437, 7.316], [5.603, 4.161, 3.658], [7.142, 1.639, 8.265], [4.632, 6.545, 3.734], [2.882, 5.34, 6.618], [5.719, 3.608, 6.717], [2.982, 2.492, 7.357], [0.638, 4.919, 1.803], [9.454, 2.41, 3.426]], "N": [[2.349, 5.292, 1.012], [3.756, 1.145, 8.474], [9.59, 6.466, 1.723], [5.947, 5.616, 2.647], [3.225, 0.393, 2.475], [6.113, 1.834, 6.52], [0.232, 0.875, 9.378], [0.358, 4.105, 3.433], [3.326, 7.438, 2.708], [2.328, 9.189, 4.893], [7.396, 9.564, 5.492], [0.733, 3.369, 0.758]], "O": [[6.299, 4.542, 5.301], [2.219, 5.969, 8.112], [6.499, 4.66, 0.282], [8.286, 8.343, 3.277], [5.264, 1.084, 0.943], [2.001, 8.423, 7.472], [0.426, 6.764, 4.221], [8.101, 2.187, 4.501], [0.951, 8.767, 2.573], [2.524, 7.902, 0.062], [9.008, 5.186, 5.735], [8.978, 1.776, 1.869], [9.096, 9.05, 7.486], [0.114, 7.463, 9.194], [4.029, 3.978, 6.956], [4.946, 2.489, 3.227], [8.88, 5.251, 9.305], [6.656, 9.757, 8.099], [2.944, 1.937, 5.632], [8.224, 2.729, 9.379], [7.058, 4.462, 7.627], [6.039, 0.013, 3.17], [1.071, 0.887, 6.771], [4.439, 9.01, 6.575], [3.992, 4.84, 4.076], [2.003, 3.436, 8.413], [0.914, 1.513, 4.124], [4.754, 6.671, 0.47], [3.446, 6.786, 5.761], [7.354, 7.096, 0.431], [8.557, 1.543, 7.109], [1.671, 4.654, 5.55], [3.47, 2.899, 0.551], [5.82, 2.641, 8.903], [5.858, 7.63, 4.41], [7.25, 7.194, 6.931]], "Si": [[4.6, 1.997, 9.711], [3.254, 6.745, 1.129], [8.936, 6.677, 0.197], [7.564, 8.754, 7.008], [6.167, 6.065, 1.07], [9.782, 0.552, 7.775], [6.873, 8.801, 4.025], [7.618, 4.285, 9.158], [9.728, 7.617, 2.96], [0.33, 5.197, 4.758], [9.555, 2.152, 0.416], [1.766, 0.809, 5.302], [2.529, 8.894, 3.176], [3.067, 8.309, 6.183], [4.856, 0.953, 2.54], [7.519, 1.322, 5.685], [2.181, 3.861, 0.038], [1.646, 7.346, 8.655]], "Y": [[2.636, 3.246, 3.77], [2.244, 0.242, 0.301]]}}, "structure_relaxed_by_dft": {"cubic_cell_side_angstrom": 9.932, "positions_angstrom": {"Al": [[7.464, 5.604, 6.235], [5.1, 0.437, 7.303], [5.587, 4.181, 3.627], [7.194, 1.653, 8.237], [4.633, 6.566, 3.74], [2.866, 5.341, 6.619], [5.717, 3.63, 6.694], [2.973, 2.483, 7.341], [0.631, 4.908, 1.787], [9.451, 2.404, 3.408]], "N": [[2.335, 5.289, 0.996], [3.806, 1.182, 8.452], [9.596, 6.469, 1.723], [5.938, 5.658, 2.653], [3.2, 0.363, 2.481], [6.137, 1.858, 6.527], [0.262, 0.86, 9.373], [0.335, 4.108, 3.424], [3.308, 7.428, 2.717], [2.312, 9.175, 4.916], [7.404, 9.583, 5.478], [0.774, 3.321, 0.783]], "O": [[6.3, 4.561, 5.294], [2.18, 5.954, 8.112], [6.499, 4.651, 0.327], [8.249, 8.32, 3.279], [5.177, 1.041, 0.923], [2.031, 8.427, 7.535], [0.379, 6.758, 4.244], [8.075, 2.22, 4.472], [0.922, 8.769, 2.613], [2.49, 7.883, 0.088], [9.013, 5.128, 5.768], [8.952, 1.756, 1.855], [9.148, 9.046, 7.436], [0.082, 7.427, 9.173], [4.024, 3.978, 6.958], [4.92, 2.5, 3.2], [8.88, 5.208, 9.363], [6.708, 9.77, 8.086], [2.961, 1.929, 5.61], [8.265, 2.715, 9.37], [7.047, 4.47, 7.642], [6.024, 0.043, 3.178], [1.138, 0.904, 6.8], [4.432, 9.033, 6.565], [3.991, 4.857, 4.097], [1.978, 3.412, 8.395], [0.893, 1.522, 4.156], [4.734, 6.661, 0.463], [3.422, 6.799, 5.795], [7.345, 7.089, 0.418], [8.594, 1.533, 7.079], [1.669, 4.666, 5.526], [3.516, 2.949, 0.503], [5.907, 2.641, 8.948], [5.822, 7.675, 4.417], [7.288, 7.205, 6.914]], "Si": [[4.634, 2.033, 9.695], [3.244, 6.734, 1.146], [8.918, 6.66, 0.208], [7.607, 8.761, 6.983], [6.151, 6.074, 1.068], [9.822, 0.549, 7.761], [6.853, 8.818, 4.018], [7.595, 4.26, 9.185], [9.697, 7.606, 2.971], [0.303, 5.188, 4.757], [9.584, 2.128, 0.422], [1.769, 0.808, 5.296], [2.494, 8.869, 3.197], [3.058, 8.315, 6.215], [4.832, 0.957, 2.545], [7.524, 1.338, 5.656], [2.182, 3.862, 0.011], [1.622, 7.323, 8.672]], "Y": [[2.607, 3.298, 3.787], [2.339, 0.22, 0.29]]}}, "run_times": ["a learned potential's quench at 7 K/ps in LAMMPS, 4 melts to a run, 4 runs (398 to 401 atoms): 4,407 to 5,188 s each on 4 vCPUs (AMD EPYC).", "a learned potential's quench of 6 small cells in LAMMPS (81 atoms): 313 s on 4 vCPUs (AMD EPYC).", "r²SCAN relaxation, 6 runs (78 to 83 atoms): 20 to 56 s each on 16 vCPUs (AMD EPYC, Intel Xeon).", "r²SCAN single point, 6 runs (78 to 83 atoms): 7 to 10 s each on 16 vCPUs (AMD EPYC, Intel Xeon).", "HSE06 single point, 6 runs (78 to 83 atoms): 17 to 35 s each on 16 vCPUs (AMD EPYC, Intel Xeon)."]}